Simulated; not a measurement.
{"series": "Thermal ALD from Mo(CO)6 and SiH3CH3", "what_changes": "the film or its face", "about": "These values are gathered from the members' own records, and the series may have further members that aren't given here. A pair of members is compared in the methods that have both. The methods disagree on it if two put it in opposite orders, each by more than any stated margin, and it's otherwise too close to tell if one is within that margin. Signs are counted likewise. A percentage is null where the mean size is within the margin. Agreement between methods doesn't show that they're right.", "quantities": [{"quantity": "the lowest temperature at which the precursor by itself goes on depositing its metal, or a carbide, nitride, oxide or phosphide of it, in K", "methods_and_checks": ["Our own mean-field simulations of thermal ALD on one face of the film, every 25 °C from 50 to 650 °C, with rate constants from plane-wave DFT: rev-vdW-DF2's structures and vibrations, and each functional's single points. Doses are 10 Pa of the precursor for 2 s and 100 Pa of each co-reactant for 10 s. optB88-vdW is close kin to rev-vdW-DF2, and RPBE has no dispersion, which can give a molecule a false barrier to landing. The model has only the film's own surface and buries free carbon only where a quantity says so, so it can miss the decomposition that ends a real window. It assumes that by-products never return, so that an uphill cycle can run, that a dose of Si or B limits itself, and that just one layer of a compound film can react in a cycle, and mixes freely. It also assumes that H and a co-reactant's own species don't crowd the precursor's, though in DFT's layers they do. Many windows rest on that, so a note gives rev-vdW-DF2's value with shared crowding where it differs. Each cycle has its own list of steps, whose choice can change a carbon-bearing precursor's growth hundreds of times, and decide whether there is any. A full layer can jam, since a step's products need their whole size in it, which can give a false lack of growth. Growth can be very sensitive to those sizes: making one residue 7% smaller cut one cycle's a hundredfold, and giving fragments that differ only in H their own sizes, in place of one, moved some onsets by over 200 K, in several functionals alike. Growth counts as the film's where it's near its composition, the precursor doesn't go on depositing with its residues, and no one foreign solid stays favoured, with over one atom a nm² of its foreign elements on the face, through all the doses (in unlimited growth, the precursor's) of the last cycle, or of most of the last ones where they swing. One usually is after some dose, so a real film may be impure. Growth doesn't count as self-limited where a longer dose of the precursor, or of a co-reactant with Al or Zn, was found to raise the deposit steeply, to several layers. All four functionals put every checked deposition from a halide, a carbonyl or RuO4 too far uphill, by about half of its enthalpy's mean size, so a lack of growth, or etching, may be false even where they agree. This model missed our pass mark against published processes (70% of each outcome right, and temperatures within 50 K, better than guessing their median and 75% in order). So did an earlier version, whose cases guided its changes. It ran at its own doses, on flat faces, and is fitted to no case, but wasn't built blind to any. Growth counted, self-limited or not, at any temperature that the paper tried, unless one foreign solid stayed favoured. The figures are rev-vdW-DF2's. Its new cases are too few for a pass. Of 6 processes that grew the metal, it grew it in 3, but all of those are just old cases with one more dose. In 6 that grew an oxide or a nitride, it grew no metal, but nothing else either. For 7 precursors, its temperatures of decomposition were a mean 219 K from the published ones (42% of the absolute temperature; +162 K with its sign), or 120 K (23%; +40 K) if their carbon can become graphite, against 85 K for guessing their median. Many of the published ones are only upper bounds, and one is disputed. On the old cases, which are no test of the changes, it grew the metal in 19 of the 24 that did (RPBE in 4, and rev-vdW-DF2 in 2 if every adsorbate crowds every other), and wrongly in 3 of the 11 that didn't. It was off by 78 K (16%; +58 K) in 18 lowest reported temperatures of growth, against 47 K for guessing, and by 267 K (50%; +255 K) in 8 of decomposition, or 126 K (24%; +37 K) with graphite, against 86 K. Temperatures outside 50 to 650 °C count as those ends, and without graphite 9 of the 15 precursors didn't decompose below 650 °C. Most of the processes that grew the metal burn the ligands of Ru, Rh or Ir, and none confirms the model's growth from a chloride, or of a silicide or an aluminide. The model also missed our pass mark on published processes for Co, Cu, Ni, Pt, W and four nitrides, with no silicide or aluminide among them. They were listed beforehand, but the model was then changed after runs on closely related cycles, and a few weren't calculated. In rev-vdW-DF2 it grew the metal in 13 of 15 that did (7 if every adsorbate crowds every other, and 4 in RPBE), though two of those were only a Cu precursor's own decomposition. The count stayed at 13 until more of nitrogen's steps were added, which made it 14, but that came after these results had been seen, so the gain is no test. It grew the metal in just 2 of 12 more that had been set aside as poorer tests. It grew a conducting nitride in 2 of 10 that did, and only from 450 °C. Of 28 that gave an oxide, another nitride or nothing, it wrongly grew the conductor in 11 (4 with that crowding), and nothing in 14. With O₂ or O₃ as the only co-reactant, all 12 processes of Co, Cu, Ni and W really gave oxides, but it gave the metal in 7. It was off by a mean 122 K (23% of the absolute temperature; +89 K with its sign) in 11 lowest reported temperatures of growth, most of all on the nitrides, against 79 K for guessing their median. In 11 temperatures of decomposition, many only bounds and none on Cu or Ni, it was off by 264 K (51%; +264 K), or 135 K (26%; +84 K) with graphite, against 66 K. Those figures count as 650 °C the 2 that didn't grow below that, and the 7 that didn't decompose (1 with graphite)."], "members": [{"member": "Mo₃Si(110)", "note": "No temperature can be given in rev-vdW-DF2, r²SCAN+rVV10 and RPBE. Any metal from the precursor by itself grows at this compound face's rates, though it would soon cover the face, so such growth may be false. The precursor's carbon has no sink in the model's main runs, so any that stays shuts the face, and limits the growth by assumption. A lack of deposition by the precursor alone, or a window's upper end, is therefore no sign that it's stable. In the other limit, if its carbon can also become graphite with no barrier, which may be too easy, the precursor alone still stops up to 650 °C in rev-vdW-DF2. Other residues, or fragments that don't reach bare C, can still shut the face, so that is no sign of stability either.", "optB88-vdW": 873.0}, {"member": "Mo₅Si₃(110)", "note": "No temperature can be given in RPBE. Any metal from the precursor by itself grows at this compound face's rates, though it would soon cover the face, so such growth may be false. The precursor's carbon has no sink in the model's main runs, so any that stays shuts the face, and limits the growth by assumption. A lack of deposition by the precursor alone, or a window's upper end, is therefore no sign that it's stable. In the other limit, if its carbon can also become graphite with no barrier, which may be too easy, the precursor alone first goes on depositing at 450 °C in rev-vdW-DF2. Only bare C atoms and chains become graphite, so any other fragments can jam the face, and delay that by over 100 K.", "rev-vdW-DF2": 723.0, "r²SCAN+rVV10": 648.0}, {"member": "hexagonal MoSi₂(10-11)", "note": "No temperature can be given in rev-vdW-DF2, r²SCAN+rVV10, optB88-vdW and RPBE. The precursor's carbon has no sink in the model's main runs, so any that stays shuts the face, and limits the growth by assumption. A lack of deposition by the precursor alone, or a window's upper end, is therefore no sign that it's stable. In the other limit, if its carbon can also become graphite with no barrier, which may be too easy, the precursor alone still stops up to 650 °C in rev-vdW-DF2. Other residues, or fragments that don't reach bare C, can still shut the face, so that is no sign of stability either."}, {"member": "tetragonal MoSi₂(110)", "note": "No temperature can be given in RPBE. Any metal from the precursor by itself grows at this compound face's rates, though it would soon cover the face, so such growth may be false. The precursor's carbon has no sink in the model's main runs, so any that stays shuts the face, and limits the growth by assumption. A lack of deposition by the precursor alone, or a window's upper end, is therefore no sign that it's stable. In the other limit, if its carbon can also become graphite with no barrier, which may be too easy, the precursor alone first goes on depositing at 225 °C in rev-vdW-DF2. Only bare C atoms and chains become graphite, so any other fragments can jam the face, and delay that by over 100 K.", "rev-vdW-DF2": 498.0, "r²SCAN+rVV10": 523.0, "optB88-vdW": 498.0}, {"member": "tetragonal MoSi₂(112)", "note": "No temperature can be given in rev-vdW-DF2, r²SCAN+rVV10, optB88-vdW and RPBE. The precursor's carbon has no sink in the model's main runs, so any that stays shuts the face, and limits the growth by assumption. A lack of deposition by the precursor alone, or a window's upper end, is therefore no sign that it's stable. In the other limit, if its carbon can also become graphite with no barrier, which may be too easy, the precursor alone still stops up to 650 °C in rev-vdW-DF2. Other residues, or fragments that don't reach bare C, can still shut the face, so that is no sign of stability either."}]}, {"quantity": "the lowest temperature at which the precursor by itself goes on depositing if its carbon can also become graphite with no barrier, in K", "methods_and_checks": ["Our own mean-field simulations of thermal ALD on one face of the film, every 25 °C from 50 to 650 °C, with rate constants from plane-wave DFT: rev-vdW-DF2's structures and vibrations, and each functional's single points. Doses are 10 Pa of the precursor for 2 s and 100 Pa of each co-reactant for 10 s. optB88-vdW is close kin to rev-vdW-DF2, and RPBE has no dispersion, which can give a molecule a false barrier to landing. The model has only the film's own surface and buries free carbon only where a quantity says so, so it can miss the decomposition that ends a real window. It assumes that by-products never return, so that an uphill cycle can run, that a dose of Si or B limits itself, and that just one layer of a compound film can react in a cycle, and mixes freely. It also assumes that H and a co-reactant's own species don't crowd the precursor's, though in DFT's layers they do. Many windows rest on that, so a note gives rev-vdW-DF2's value with shared crowding where it differs. Each cycle has its own list of steps, whose choice can change a carbon-bearing precursor's growth hundreds of times, and decide whether there is any. A full layer can jam, since a step's products need their whole size in it, which can give a false lack of growth. Growth can be very sensitive to those sizes: making one residue 7% smaller cut one cycle's a hundredfold, and giving fragments that differ only in H their own sizes, in place of one, moved some onsets by over 200 K, in several functionals alike. Growth counts as the film's where it's near its composition, the precursor doesn't go on depositing with its residues, and no one foreign solid stays favoured, with over one atom a nm² of its foreign elements on the face, through all the doses (in unlimited growth, the precursor's) of the last cycle, or of most of the last ones where they swing. One usually is after some dose, so a real film may be impure. Growth doesn't count as self-limited where a longer dose of the precursor, or of a co-reactant with Al or Zn, was found to raise the deposit steeply, to several layers. All four functionals put every checked deposition from a halide, a carbonyl or RuO4 too far uphill, by about half of its enthalpy's mean size, so a lack of growth, or etching, may be false even where they agree. This model missed our pass mark against published processes (70% of each outcome right, and temperatures within 50 K, better than guessing their median and 75% in order). So did an earlier version, whose cases guided its changes. It ran at its own doses, on flat faces, and is fitted to no case, but wasn't built blind to any. Growth counted, self-limited or not, at any temperature that the paper tried, unless one foreign solid stayed favoured. The figures are rev-vdW-DF2's. Its new cases are too few for a pass. Of 6 processes that grew the metal, it grew it in 3, but all of those are just old cases with one more dose. In 6 that grew an oxide or a nitride, it grew no metal, but nothing else either. For 7 precursors, its temperatures of decomposition were a mean 219 K from the published ones (42% of the absolute temperature; +162 K with its sign), or 120 K (23%; +40 K) if their carbon can become graphite, against 85 K for guessing their median. Many of the published ones are only upper bounds, and one is disputed. On the old cases, which are no test of the changes, it grew the metal in 19 of the 24 that did (RPBE in 4, and rev-vdW-DF2 in 2 if every adsorbate crowds every other), and wrongly in 3 of the 11 that didn't. It was off by 78 K (16%; +58 K) in 18 lowest reported temperatures of growth, against 47 K for guessing, and by 267 K (50%; +255 K) in 8 of decomposition, or 126 K (24%; +37 K) with graphite, against 86 K. Temperatures outside 50 to 650 °C count as those ends, and without graphite 9 of the 15 precursors didn't decompose below 650 °C. Most of the processes that grew the metal burn the ligands of Ru, Rh or Ir, and none confirms the model's growth from a chloride, or of a silicide or an aluminide. The model also missed our pass mark on published processes for Co, Cu, Ni, Pt, W and four nitrides, with no silicide or aluminide among them. They were listed beforehand, but the model was then changed after runs on closely related cycles, and a few weren't calculated. In rev-vdW-DF2 it grew the metal in 13 of 15 that did (7 if every adsorbate crowds every other, and 4 in RPBE), though two of those were only a Cu precursor's own decomposition. The count stayed at 13 until more of nitrogen's steps were added, which made it 14, but that came after these results had been seen, so the gain is no test. It grew the metal in just 2 of 12 more that had been set aside as poorer tests. It grew a conducting nitride in 2 of 10 that did, and only from 450 °C. Of 28 that gave an oxide, another nitride or nothing, it wrongly grew the conductor in 11 (4 with that crowding), and nothing in 14. With O₂ or O₃ as the only co-reactant, all 12 processes of Co, Cu, Ni and W really gave oxides, but it gave the metal in 7. It was off by a mean 122 K (23% of the absolute temperature; +89 K with its sign) in 11 lowest reported temperatures of growth, most of all on the nitrides, against 79 K for guessing their median. In 11 temperatures of decomposition, many only bounds and none on Cu or Ni, it was off by 264 K (51%; +264 K), or 135 K (26%; +84 K) with graphite, against 66 K. Those figures count as 650 °C the 2 that didn't grow below that, and the 7 that didn't decompose (1 with graphite)."], "members": [{"member": "Mo₃Si(110)", "note": "No temperature can be given in rev-vdW-DF2, r²SCAN+rVV10 and RPBE. Any metal from the precursor by itself grows at this compound face's rates, though it would soon cover the face, so such growth may be false. The precursor's carbon has no sink in the model's main runs, so any that stays shuts the face, and limits the growth by assumption. A lack of deposition by the precursor alone, or a window's upper end, is therefore no sign that it's stable. In the other limit, if its carbon can also become graphite with no barrier, which may be too easy, the precursor alone still stops up to 650 °C in rev-vdW-DF2. Other residues, or fragments that don't reach bare C, can still shut the face, so that is no sign of stability either.", "optB88-vdW": 873.0}, {"member": "Mo₅Si₃(110)", "note": "No temperature can be given in RPBE. Any metal from the precursor by itself grows at this compound face's rates, though it would soon cover the face, so such growth may be false. The precursor's carbon has no sink in the model's main runs, so any that stays shuts the face, and limits the growth by assumption. A lack of deposition by the precursor alone, or a window's upper end, is therefore no sign that it's stable. In the other limit, if its carbon can also become graphite with no barrier, which may be too easy, the precursor alone first goes on depositing at 450 °C in rev-vdW-DF2. Only bare C atoms and chains become graphite, so any other fragments can jam the face, and delay that by over 100 K.", "rev-vdW-DF2": 723.0, "r²SCAN+rVV10": 648.0}, {"member": "hexagonal MoSi₂(10-11)", "note": "No temperature can be given in rev-vdW-DF2, r²SCAN+rVV10, optB88-vdW and RPBE. The precursor's carbon has no sink in the model's main runs, so any that stays shuts the face, and limits the growth by assumption. A lack of deposition by the precursor alone, or a window's upper end, is therefore no sign that it's stable. In the other limit, if its carbon can also become graphite with no barrier, which may be too easy, the precursor alone still stops up to 650 °C in rev-vdW-DF2. Other residues, or fragments that don't reach bare C, can still shut the face, so that is no sign of stability either."}, {"member": "tetragonal MoSi₂(110)", "note": "No temperature can be given in RPBE. Any metal from the precursor by itself grows at this compound face's rates, though it would soon cover the face, so such growth may be false. The precursor's carbon has no sink in the model's main runs, so any that stays shuts the face, and limits the growth by assumption. A lack of deposition by the precursor alone, or a window's upper end, is therefore no sign that it's stable. In the other limit, if its carbon can also become graphite with no barrier, which may be too easy, the precursor alone first goes on depositing at 225 °C in rev-vdW-DF2. Only bare C atoms and chains become graphite, so any other fragments can jam the face, and delay that by over 100 K.", "rev-vdW-DF2": 498.0, "r²SCAN+rVV10": 523.0, "optB88-vdW": 498.0}, {"member": "tetragonal MoSi₂(112)", "note": "No temperature can be given in rev-vdW-DF2, r²SCAN+rVV10, optB88-vdW and RPBE. The precursor's carbon has no sink in the model's main runs, so any that stays shuts the face, and limits the growth by assumption. A lack of deposition by the precursor alone, or a window's upper end, is therefore no sign that it's stable. In the other limit, if its carbon can also become graphite with no barrier, which may be too easy, the precursor alone still stops up to 650 °C in rev-vdW-DF2. Other residues, or fragments that don't reach bare C, can still shut the face, so that is no sign of stability either."}]}, {"quantity": "the width of the film's window of self-limited growth up to 400 °C, in K (25 for each temperature in it)", "methods_and_checks": ["Our own mean-field simulations of thermal ALD on one face of the film, every 25 °C from 50 to 650 °C, with rate constants from plane-wave DFT: rev-vdW-DF2's structures and vibrations, and each functional's single points. Doses are 10 Pa of the precursor for 2 s and 100 Pa of each co-reactant for 10 s. optB88-vdW is close kin to rev-vdW-DF2, and RPBE has no dispersion, which can give a molecule a false barrier to landing. The model has only the film's own surface and buries free carbon only where a quantity says so, so it can miss the decomposition that ends a real window. It assumes that by-products never return, so that an uphill cycle can run, that a dose of Si or B limits itself, and that just one layer of a compound film can react in a cycle, and mixes freely. It also assumes that H and a co-reactant's own species don't crowd the precursor's, though in DFT's layers they do. Many windows rest on that, so a note gives rev-vdW-DF2's value with shared crowding where it differs. Each cycle has its own list of steps, whose choice can change a carbon-bearing precursor's growth hundreds of times, and decide whether there is any. A full layer can jam, since a step's products need their whole size in it, which can give a false lack of growth. Growth can be very sensitive to those sizes: making one residue 7% smaller cut one cycle's a hundredfold, and giving fragments that differ only in H their own sizes, in place of one, moved some onsets by over 200 K, in several functionals alike. Growth counts as the film's where it's near its composition, the precursor doesn't go on depositing with its residues, and no one foreign solid stays favoured, with over one atom a nm² of its foreign elements on the face, through all the doses (in unlimited growth, the precursor's) of the last cycle, or of most of the last ones where they swing. One usually is after some dose, so a real film may be impure. Growth doesn't count as self-limited where a longer dose of the precursor, or of a co-reactant with Al or Zn, was found to raise the deposit steeply, to several layers. All four functionals put every checked deposition from a halide, a carbonyl or RuO4 too far uphill, by about half of its enthalpy's mean size, so a lack of growth, or etching, may be false even where they agree. This model missed our pass mark against published processes (70% of each outcome right, and temperatures within 50 K, better than guessing their median and 75% in order). So did an earlier version, whose cases guided its changes. It ran at its own doses, on flat faces, and is fitted to no case, but wasn't built blind to any. Growth counted, self-limited or not, at any temperature that the paper tried, unless one foreign solid stayed favoured. The figures are rev-vdW-DF2's. Its new cases are too few for a pass. Of 6 processes that grew the metal, it grew it in 3, but all of those are just old cases with one more dose. In 6 that grew an oxide or a nitride, it grew no metal, but nothing else either. For 7 precursors, its temperatures of decomposition were a mean 219 K from the published ones (42% of the absolute temperature; +162 K with its sign), or 120 K (23%; +40 K) if their carbon can become graphite, against 85 K for guessing their median. Many of the published ones are only upper bounds, and one is disputed. On the old cases, which are no test of the changes, it grew the metal in 19 of the 24 that did (RPBE in 4, and rev-vdW-DF2 in 2 if every adsorbate crowds every other), and wrongly in 3 of the 11 that didn't. It was off by 78 K (16%; +58 K) in 18 lowest reported temperatures of growth, against 47 K for guessing, and by 267 K (50%; +255 K) in 8 of decomposition, or 126 K (24%; +37 K) with graphite, against 86 K. Temperatures outside 50 to 650 °C count as those ends, and without graphite 9 of the 15 precursors didn't decompose below 650 °C. Most of the processes that grew the metal burn the ligands of Ru, Rh or Ir, and none confirms the model's growth from a chloride, or of a silicide or an aluminide. The model also missed our pass mark on published processes for Co, Cu, Ni, Pt, W and four nitrides, with no silicide or aluminide among them. They were listed beforehand, but the model was then changed after runs on closely related cycles, and a few weren't calculated. In rev-vdW-DF2 it grew the metal in 13 of 15 that did (7 if every adsorbate crowds every other, and 4 in RPBE), though two of those were only a Cu precursor's own decomposition. The count stayed at 13 until more of nitrogen's steps were added, which made it 14, but that came after these results had been seen, so the gain is no test. It grew the metal in just 2 of 12 more that had been set aside as poorer tests. It grew a conducting nitride in 2 of 10 that did, and only from 450 °C. Of 28 that gave an oxide, another nitride or nothing, it wrongly grew the conductor in 11 (4 with that crowding), and nothing in 14. With O₂ or O₃ as the only co-reactant, all 12 processes of Co, Cu, Ni and W really gave oxides, but it gave the metal in 7. It was off by a mean 122 K (23% of the absolute temperature; +89 K with its sign) in 11 lowest reported temperatures of growth, most of all on the nitrides, against 79 K for guessing their median. In 11 temperatures of decomposition, many only bounds and none on Cu or Ni, it was off by 264 K (51%; +264 K), or 135 K (26%; +84 K) with graphite, against 66 K. Those figures count as 650 °C the 2 that didn't grow below that, and the 7 that didn't decompose (1 with graphite)."], "members": [{"member": "Mo₃Si(110)", "note": "Any metal from the precursor by itself grows at this compound face's rates, though it would soon cover the face, so such growth may be false. The precursor's carbon has no sink in the model's main runs, so any that stays shuts the face, and limits the growth by assumption. A lack of deposition by the precursor alone, or a window's upper end, is therefore no sign that it's stable. In the other limit, if its carbon can also become graphite with no barrier, which may be too easy, the precursor alone still stops up to 650 °C in rev-vdW-DF2. Other residues, or fragments that don't reach bare C, can still shut the face, so that is no sign of stability either.", "rev-vdW-DF2": 0.0, "r²SCAN+rVV10": 0.0, "optB88-vdW": 0.0, "RPBE": 0.0}, {"member": "Mo₅Si₃(110)", "note": "Any metal from the precursor by itself grows at this compound face's rates, though it would soon cover the face, so such growth may be false. The precursor's carbon has no sink in the model's main runs, so any that stays shuts the face, and limits the growth by assumption. A lack of deposition by the precursor alone, or a window's upper end, is therefore no sign that it's stable. In the other limit, if its carbon can also become graphite with no barrier, which may be too easy, the precursor alone first goes on depositing at 450 °C in rev-vdW-DF2. Only bare C atoms and chains become graphite, so any other fragments can jam the face, and delay that by over 100 K.", "rev-vdW-DF2": 0.0, "r²SCAN+rVV10": 0.0, "optB88-vdW": 0.0, "RPBE": 0.0}, {"member": "hexagonal MoSi₂(10-11)", "note": "The precursor's carbon has no sink in the model's main runs, so any that stays shuts the face, and limits the growth by assumption. A lack of deposition by the precursor alone, or a window's upper end, is therefore no sign that it's stable. In the other limit, if its carbon can also become graphite with no barrier, which may be too easy, the precursor alone still stops up to 650 °C in rev-vdW-DF2. Other residues, or fragments that don't reach bare C, can still shut the face, so that is no sign of stability either.", "rev-vdW-DF2": 0.0, "r²SCAN+rVV10": 0.0, "optB88-vdW": 0.0, "RPBE": 0.0}, {"member": "tetragonal MoSi₂(110)", "note": "Any metal from the precursor by itself grows at this compound face's rates, though it would soon cover the face, so such growth may be false. The precursor's carbon has no sink in the model's main runs, so any that stays shuts the face, and limits the growth by assumption. A lack of deposition by the precursor alone, or a window's upper end, is therefore no sign that it's stable. In the other limit, if its carbon can also become graphite with no barrier, which may be too easy, the precursor alone first goes on depositing at 225 °C in rev-vdW-DF2. Only bare C atoms and chains become graphite, so any other fragments can jam the face, and delay that by over 100 K.", "rev-vdW-DF2": 0.0, "r²SCAN+rVV10": 0.0, "optB88-vdW": 0.0, "RPBE": 0.0}, {"member": "tetragonal MoSi₂(112)", "note": "The precursor's carbon has no sink in the model's main runs, so any that stays shuts the face, and limits the growth by assumption. A lack of deposition by the precursor alone, or a window's upper end, is therefore no sign that it's stable. In the other limit, if its carbon can also become graphite with no barrier, which may be too easy, the precursor alone still stops up to 650 °C in rev-vdW-DF2. Other residues, or fragments that don't reach bare C, can still shut the face, so that is no sign of stability either. Near or below the simulated amounts of CHC* and Si*, DFT's layers rebuild the face or react, so their saturation is unsure, and a real face may go on reacting.", "rev-vdW-DF2": 0.0, "r²SCAN+rVV10": 0.0, "optB88-vdW": 0.0, "RPBE": 0.0}], "agreement": {"margin": 25.0, "all methods but RPBE": {"on_each_member's_sign": {"agree": 0, "disagree": 0, "too_close_to_tell": 5}, "on_each_pair's_order": {"agree": 0, "disagree": 0, "too_close_to_tell": 10}}, "all methods": {"on_each_member's_sign": {"agree": 0, "disagree": 0, "too_close_to_tell": 5}, "on_each_pair's_order": {"agree": 0, "disagree": 0, "too_close_to_tell": 10}}, "r²SCAN+rVV10 against rev-vdW-DF2": {"on_each_member's_sign": {"agree": 0, "disagree": 0, "too_close_to_tell": 5}, "on_each_pair's_order": {"agree": 0, "disagree": 0, "too_close_to_tell": 10}, "mean_difference": 0.0, "mean_absolute_difference_as_percent_of_the_mean_size": null, "mean_absolute_difference_in_changes_between_members_as_percent_of_their_mean_size": null}, "optB88-vdW against rev-vdW-DF2": {"on_each_member's_sign": {"agree": 0, "disagree": 0, "too_close_to_tell": 5}, "on_each_pair's_order": {"agree": 0, "disagree": 0, "too_close_to_tell": 10}, "mean_difference": 0.0, "mean_absolute_difference_as_percent_of_the_mean_size": null, "mean_absolute_difference_in_changes_between_members_as_percent_of_their_mean_size": null}, "RPBE against rev-vdW-DF2": {"on_each_member's_sign": {"agree": 0, "disagree": 0, "too_close_to_tell": 5}, "on_each_pair's_order": {"agree": 0, "disagree": 0, "too_close_to_tell": 10}, "mean_difference": 0.0, "mean_absolute_difference_as_percent_of_the_mean_size": null, "mean_absolute_difference_in_changes_between_members_as_percent_of_their_mean_size": null}}}]}